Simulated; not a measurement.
{"formula": "Sr3As2", "space_group": "Pnma", "property": "effective masses", "method": {"name": "r²SCAN+rVV10 without spin–orbit coupling or phonons, as the bare bands' conductivity masses, averaged over each edge's carriers at 300 K", "program": "The DFT code and BoltzTraP2 26.3.1", "known_error": "In our tests against HSE06 with spin–orbit coupling, r²SCAN's mean masses were 8% off for the electrons of 12 semiconductors and 13% off for the holes of nine, which were mostly too light."}, "notes": ["A carrier's mass is the harmonic mean over directions.", "The distance to the next band is the least at one k-point, among the states within 0.1 eV of the edge.", "A density-of-states mass gives the effective density of states at 300 K, and can lie under the conductivity mass where a band isn't parabolic.", "The remaining notes are on the crystal's structure and ground state.", "The gap in r²SCAN+rVV10 is typically 20 to 30% too narrow, by our tests."], "structure": {"cell": {"a": 8.126, "b": 4.536, "c": 17.212}, "sites": [["Sr", "4c", 0.0178, 0.25, 0.106], ["Sr", "4c", 0.1425, 0.25, 0.7172], ["Sr", "4c", 0.369, 0.25, 0.9363], ["As", "4c", 0.1537, 0.25, 0.3007], ["As", "4c", 0.2681, 0.25, 0.5448]], "relaxed_in": "r²SCAN+rVV10", "starting_structure": "a guess, made by putting other elements into another crystal's structure, and relaxing or resizing it with learned potentials"}, "values": {"electron_mass_mₑ": 0.28, "electron_masses_by_direction_mₑ": {"along b": 0.24, "along a": 0.31, "along c": 0.33}, "electron_density_of_states_mass_mₑ": 0.26, "effective_density_of_conduction_states_at_300_K_per_cm3": 3.3e+18, "conduction_bottom_at": "Γ", "distance_to_the_next_conduction_band_eV": 0.05, "hole_mass_mₑ": 0.98, "hole_masses_by_direction_mₑ": {"along b": 0.7, "along a": 1.2, "along c": 1.2}, "hole_density_of_states_mass_mₑ": 1.3, "effective_density_of_valence_states_at_300_K_per_cm3": 3.8e+19, "valence_top_at": "Γ", "distance_to_the_next_valence_band_eV": 0.0}, "ground_state": {"method": "r²SCAN+rVV10", "program": "dft", "energy_above_hull_meV_per_atom": 0, "magnetic_order": "none"}, "run_times": {"this_property": ["r²SCAN+rVV10 single point with band energies, 6 runs (20 atoms, 16 k-points): from 19 s (bands at 24 k-points) to 59 s (bands at 320 k-points) on 16 vCPUs (AMD EPYC), summing to 4.0 min.", "BoltzTraP2, band interpolation and Boltzmann transport (20 atoms, 12 bands, 513 irreducible k-points): 9 s on 4 vCPUs (Intel Xeon).", "Together these used 64 vCPU-minutes."]}}